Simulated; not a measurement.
{"material": "amorphous Si₅₅Y₃₀La₁₅ oxynitride with 36% N", "family": "silicate, aluminate and oxynitride glasses", "design": {"Al": 0, "Mg": 0, "Sr": 0, "La": 15, "Y": 30, "Sc": 0, "Ta": 0, "Ti": 0, "nitrogen": 36}, "nominal_atomic_percent": {"Si": 21.96, "Y": 11.98, "La": 5.99, "O": 38.44, "N": 21.62}, "method": "One small cell of this glass, which a learned potential quenched from the melt. r²SCAN in the DFT code relaxed the atoms without spin, in a cell whose volume the potential had set, and HSE06 was run on the result. A gap lies between a cell's highest filled and lowest empty levels at Γ, so tail and defect states count. The formation energy is from the elements' crystals and O₂ and N₂ molecules, with no correction. The quench is many orders of magnitude faster than any real melt's, and the glass has no hydrogen or pores, so a deposited film may be denser or lighter. This composition may crystallise, unmix or lose nitrogen when it is really melted.", "check_against_measurements": "None of these values has been checked against measurements.", "atoms_in_the_cell": {"La": 5, "N": 17, "O": 31, "Si": 17, "Y": 10}, "shows_crystalline_order": false, "formation_energy_ev_per_atom": -2.632, "r2scan_gap_ev": 3.109, "hse06_gap_ev": 4.028, "relaxation": {"converged": true, "steps": 8, "energy_change_ev": -0.202, "largest_force_left_ev_per_angstrom": 0.051}, "structure_from_the_learned_potential": {"cubic_cell_side_angstrom": 10.265, "positions_angstrom": {"La": [[5.065, 3.872, 2.211], [7.956, 8.961, 8.89], [4.071, 8.172, 4.784], [7.233, 2.554, 8.523], [4.44, 7.584, 1.097]], "N": [[8.02, 8.547, 1.24], [7.889, 9.943, 3.616], [9.885, 10.009, 5.464], [1.554, 6.775, 4.924], [1.522, 1.23, 6.889], [4.992, 2.259, 0.229], [5.572, 9.999, 1.795], [10.142, 0.098, 0.848], [7.387, 4.686, 6.955], [9.252, 0.751, 8.218], [8.215, 6.128, 4.625], [6.089, 7.728, 3.184], [0.767, 8.879, 7.761], [2.569, 4.011, 5.648], [6.355, 1.983, 3.133], [0.348, 8.666, 3.02], [3.773, 6.359, 6.658]], "O": [[2.854, 7.601, 2.687], [0.664, 5.934, 2.585], [3.544, 10.204, 0.148], [7.819, 8.845, 6.363], [4.463, 8.844, 7.176], [3.58, 5.402, 0.871], [1.192, 5.703, 7.326], [6.029, 6.827, 8.327], [8.729, 6.833, 8.051], [3.924, 1.686, 7.944], [9.502, 3.623, 2.39], [4.904, 0.065, 4.53], [5.249, 3.864, 8.351], [3.708, 1.625, 2.897], [0.91, 5.078, 10.165], [5.269, 2.569, 5.535], [7.45, 1.166, 5.806], [2.836, 3.674, 9.343], [9.886, 4.152, 5.75], [2.241, 9.84, 4.617], [7.667, 3.465, 4.66], [3.448, 7.545, 9.137], [10.248, 7.582, 0.501], [2.139, 3.469, 1.751], [0.655, 1.246, 3.329], [5.474, 5.396, 4.204], [7.008, 5.392, 2.152], [7.763, 4.931, 9.595], [6.133, 0.07, 9.368], [0.948, 2.001, 9.706], [8.547, 2.088, 0.129]], "Si": [[6.811, 6.217, 3.592], [9.815, 1.164, 9.805], [2.296, 4.464, 0.462], [1.347, 7.238, 3.28], [6.665, 2.209, 4.788], [5.125, 0.793, 3.096], [6.998, 9.019, 2.513], [8.145, 10.005, 5.267], [5.123, 0.543, 0.29], [2.275, 5.687, 6.06], [7.466, 5.782, 8.243], [8.341, 4.673, 5.529], [4.46, 7.344, 7.837], [4.231, 2.829, 9.061], [0.237, 0.131, 7.095], [0.708, 10.028, 4.101], [9.711, 8.808, 1.458]], "Y": [[5.087, 4.592, 6.246], [1.139, 3.327, 7.598], [9.113, 5.405, 1.184], [2.88, 10.022, 8.234], [8.666, 1.665, 2.342], [9.705, 7.472, 6.034], [1.142, 7.063, 9.025], [1.972, 1.275, 1.392], [3.207, 1.6, 5.378], [0.828, 4.074, 3.755]]}}, "structure_relaxed_by_dft": {"cubic_cell_side_angstrom": 10.265, "positions_angstrom": {"La": [[5.013, 3.81, 2.236], [8.028, 8.947, 8.902], [4.072, 8.191, 4.772], [7.19, 2.51, 8.507], [4.585, 7.499, 1.114]], "N": [[8.016, 8.442, 1.276], [7.941, 9.951, 3.597], [9.905, 9.983, 5.482], [1.547, 6.696, 4.837], [1.556, 1.239, 6.927], [5.101, 2.215, 0.171], [5.58, 9.969, 1.833], [10.057, 0.118, 0.849], [7.38, 4.642, 6.96], [9.283, 0.802, 8.203], [8.201, 6.09, 4.617], [6.083, 7.732, 3.239], [0.798, 8.9, 7.794], [2.571, 4.014, 5.69], [6.348, 1.961, 3.163], [0.372, 8.677, 2.996], [3.747, 6.41, 6.639]], "O": [[2.898, 7.626, 2.641], [0.683, 5.986, 2.469], [3.513, 0.001, 0.189], [7.823, 8.81, 6.326], [4.482, 8.866, 7.16], [3.559, 5.395, 0.852], [1.178, 5.724, 7.3], [6.002, 6.794, 8.29], [8.702, 6.833, 7.996], [3.99, 1.661, 7.949], [9.491, 3.696, 2.381], [4.903, 0.096, 4.571], [5.226, 3.9, 8.376], [3.727, 1.62, 2.874], [0.909, 5.058, 10.124], [5.291, 2.597, 5.58], [7.439, 1.138, 5.804], [2.844, 3.608, 9.37], [9.877, 4.157, 5.76], [2.244, 9.905, 4.585], [7.703, 3.412, 4.648], [3.481, 7.6, 9.143], [10.244, 7.642, 0.42], [2.161, 3.476, 1.77], [0.57, 1.244, 3.326], [5.448, 5.382, 4.215], [6.94, 5.409, 2.138], [7.743, 4.998, 9.604], [6.093, 10.144, 9.433], [0.925, 2.023, 9.76], [8.508, 2.102, 0.113]], "Si": [[6.783, 6.196, 3.607], [9.792, 1.197, 9.807], [2.278, 4.445, 0.457], [1.381, 7.252, 3.211], [6.658, 2.196, 4.812], [5.124, 0.767, 3.118], [7.027, 8.992, 2.549], [8.157, 9.993, 5.259], [5.126, 0.494, 0.319], [2.269, 5.705, 6.058], [7.458, 5.777, 8.215], [8.326, 4.636, 5.525], [4.461, 7.375, 7.824], [4.258, 2.811, 9.062], [0.268, 0.136, 7.106], [0.698, 10.037, 4.099], [9.702, 8.81, 1.451]], "Y": [[5.065, 4.624, 6.275], [1.101, 3.336, 7.607], [9.08, 5.481, 1.167], [2.915, 10.019, 8.275], [8.651, 1.71, 2.352], [9.683, 7.463, 5.995], [1.214, 7.076, 9.017], [1.92, 1.267, 1.429], [3.221, 1.636, 5.428], [0.785, 4.214, 3.773]]}}, "run_times": ["a learned potential's quench at 7 K/ps in LAMMPS, 4 melts to a run, 4 runs (398 to 401 atoms): 4,112 to 4,558 s each on 4 vCPUs (AMD EPYC).", "a learned potential's quench of 6 small cells in LAMMPS (80 atoms): 218 s on 4 vCPUs (AMD EPYC).", "r²SCAN relaxation, 6 runs (78 to 80 atoms): 32 to 133 s each on 16 vCPUs (AMD EPYC, Intel Xeon).", "r²SCAN single point, 6 runs (78 to 80 atoms): 7 to 25 s each on 16 vCPUs (AMD EPYC, Intel Xeon).", "HSE06 single point, 6 runs (78 to 80 atoms): 14 to 45 s each on 16 vCPUs (AMD EPYC, Intel Xeon)."]}